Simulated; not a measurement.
{"formula": "SrGaPO", "space_group": "P6_3mc", "property": "effective masses", "method": {"name": "r²SCAN without spin–orbit coupling or phonons, as the bare bands' conductivity masses, averaged over each edge's carriers at 300 K", "program": "The DFT code and BoltzTraP2 26.3.1", "known_error": "In our tests against HSE06 with spin–orbit coupling, r²SCAN's mean masses were 8% off for the electrons of 12 semiconductors and 13% off for the holes of nine, which were mostly too light."}, "notes": ["A carrier's mass is the harmonic mean over directions.", "The distance to the next band is the least at one k-point, among the states within 0.1 eV of the edge.", "The remaining notes are on the crystal's structure and ground state.", "The gap in r²SCAN is typically 20 to 30% too narrow, by our tests."], "structure": {"cell": {"a": 3.932, "c": 11.705}, "sites": [["Sr", "2b", "1/3", "2/3", 0], ["Ga", "2a", 0, 0, 0.2289], ["P", "2b", "1/3", "2/3", 0.2979], ["O", "2a", 0, 0, 0.0703]], "relaxed_in": "r²SCAN", "starting_structure": "a guess, made by putting other elements into another crystal's structure, and relaxing or resizing it with learned potentials"}, "values": {"electron_mass_mₑ": 0.31, "electron_masses_by_direction_mₑ": {"in the ab plane": 0.22, "along c": 1.5}, "electron_density_of_states_mass_mₑ": 1.3, "effective_density_of_conduction_states_at_300_K_per_cm3": 3.6e+19, "conduction_bottom_at": "M", "distance_to_the_next_conduction_band_eV": 0.0, "hole_mass_mₑ": 0.61, "hole_masses_by_direction_mₑ": {"in the ab plane": 0.43, "along c": 3.1}, "hole_density_of_states_mass_mₑ": 1.3, "effective_density_of_valence_states_at_300_K_per_cm3": 3.6e+19, "valence_top_at": "Γ", "distance_to_the_next_valence_band_eV": 0.0}, "ground_state": {"method": "r²SCAN", "program": "dft", "energy_above_hull_meV_per_atom": 0, "magnetic_order": "none"}, "notes_on_the_results": {"notes": ["Two bands meet at the valence top."]}, "run_times": {"this_property": ["r²SCAN single point with band energies, 2 runs (8 atoms, 72 k-points): 12 s (bands at 48 k-points) and 16 s (bands at 108 k-points) on 4 vCPUs (AMD EPYC).", "r²SCAN single point with band energies, 4 runs (8 atoms, 72 k-points): from 5 s (bands at 242 k-points) to 9 s (bands at 320 k-points) on 16 vCPUs (AMD EPYC), summing to 30 s.", "BoltzTraP2, band interpolation and Boltzmann transport (8 atoms, 6 bands, 618 irreducible k-points): 33 s on 4 vCPUs (AMD EPYC).", "Together these used 12 vCPU-minutes."]}}